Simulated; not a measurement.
{"material": "P-4m2 Ga₂AsP(100) [zincblende (110)] on R-3m Bi₂Te₂Se(0001)", "family": "junctions of semiconductors and insulators", "design": {"substrate": "Bi2Te2Se", "film": "Ga2AsP", "fit": 1}, "method": "One abrupt interface between two stoichiometric slabs in vacuum, at 0 K, with the film strained to the substrate. Indices are on the axes of each space group's standard setting. Each crystal was relaxed beforehand in r²SCAN+rVV10 in VASP. The learned potential PET-MAD ranked its faces and endings, and with D3 chose the arrangement, and but for magnetic metals and some other magnets set the film's thinning and inner displacements and each slab's far face, which DFT holds as they are. r²SCAN+rVV10 in our DFT code (PAW, 480 eV, dipole correction) relaxed up to 6 Å on each side of the interface, and the same atoms of each slab alone, for up to three pairs of endings. The values are those of the pair with the highest work of separation less the cost of its two cuts, which is the potential's less what the bare slabs gain in DFT. Band edges are those of the unstrained bulk crystals in HSE06, plus any spin–orbit shift, lined up by the atoms' potentials in each slab's middle, and followed to the interface along any field there. The spin–orbit shifts of Bi₂Te₂Se are HSE06's own, on that build. They're how far the whole zone's edges move, against the mean potential, when the coupling is turned on. The spin–orbit shifts of Ga₂AsP are from r²SCAN in VASP.", "check_against_measurements": {"summary": "The valence offsets were compared with published measurements on 103 pairs, whatever face was measured, and the conduction offsets on 40, many of them derived from measured gaps. They were 0.91 and 0.93 eV off (root mean square). Half of the valence offsets were within 0.38 eV, but 19 missed by over 1 eV, and the worst by 3.9 eV. Sorted afterwards, those with a face that is said to be made neutral by a partly filled plane, or with a warning of a field, did no better than predicting no change, and those with a gap of over 6 eV were about 1.2 eV off. The work and the dipole are unchecked. About a fifth of the library was added after this comparison: most of its magnets, ordered alloys and semimetals, every crystal of over 24 atoms, and those with Pr, Nd or a noble gas.", "properties": {"valence offset": {"bar": "missed, with a mean error in a change of 0.92 eV, against a bar of 0.35 and 1.76 for predicting no change", "least_change_taken_as_resolved": "0.95 eV"}, "conduction offset": {"bar": "missed, with a mean error in a change of 0.70 eV, against a bar of 0.35 and 1.42 for predicting no change", "least_change_taken_as_resolved": "0.95 eV"}}}, "known_limit": "Our DFT code often warns that a k-mesh, which is shifted off Γ, lacks the crystal's symmetry. For 107 bulk crystals with that warning, the HSE06 gaps were within 0.1 eV of VASP's. Its effect on the slabs is untested.", "warnings": ["Under this face, Ga₂AsP's ordered cell has planes with unlike shares of As and P, where a random alloy's are alike. So its bare levels and the values belong to this ordering and ending, and needn't be the alloy's.", "Ga₂AsP is a small ordered cell, which stands for a crystal whose mixed atoms are usually disordered. Its gap and band edges may differ from a random one's by a few tenths of an eV.", "Nothing tests how far the two crystals would react in time, or whether this interface could be grown. Other faces, endings or oxygen contents can give very different values."], "caution": "Some of these results are doubtful; see the notes after them.", "substrate": {"formula": "Bi2Te2Se", "space_group": "R-3m", "lattice_lengths_A": [4.306, 4.306, 30.945], "face": "(0001)", "cells_in_the_ending": 1, "outer_planes_before_relaxing": "Te, Bi at 1.8 Å", "on_the_relaxed_bare_face": "each element's outermost atom lies at a depth of 0.0 Å for Te, 1.8 Å for Bi and 3.6 Å for Se", "hse06_gap_eV": 0.24, "r2scan_rvv10_gap_without_spin_orbit_coupling_eV": 0.54, "spin_orbit_coupling_included": true, "bare_ionisation_energy_eV": 5.41, "bare_electron_affinity_eV": 5.17}, "film": {"formula": "Ga2AsP", "space_group": "P-4m2", "lattice_lengths_A": [3.912, 3.912, 5.561], "face": "(100)", "cells_in_the_ending": 1, "outer_planes_before_relaxing": "GaP, GaAs at 2.0 Å", "on_the_relaxed_bare_face": "each element's outermost atom lies at a depth of 0.0 Å for P, 0.6 Å for Ga and 2.2 Å for As", "note": "The lattice lengths are the unstrained crystal's, and the bare levels the strained film's.", "hse06_gap_eV": 1.76, "r2scan_rvv10_gap_without_spin_orbit_coupling_eV": 1.45, "spin_orbit_coupling_included": true, "bare_ionisation_energy_eV": 5.29, "bare_electron_affinity_eV": 3.53}, "fit": "4 cells of Ga₂AsP(100) on 5 of Bi₂Te₂Se(0001), with [010] along [10-10], in 80.3 Å² and 171 atoms; the film is strained by −3.2% and −4.7% in the plane and +2.3% along its normal", "values": {"valence_offset_eV": null, "conduction_offset_eV": null, "work_of_separation_J_per_m2": 0.29, "shortest_distance_across_A": 3.25, "interface_dipole_eV": null, "alignment": null}, "standard_errors": {}, "definitions": {"valence_offset_eV": "The film's valence edge less the substrate's.", "conduction_offset_eV": "The film's conduction edge less the substrate's.", "work_of_separation_J_per_m2": "The energy to part the interface into two relaxed slabs, with the film still strained.", "shortest_distance_across_A": "The shortest distance between an atom of the substrate and one of the film.", "interface_dipole_eV": "How far joining raises the film's levels against the substrate's, from where a common vacuum level puts them."}, "search": ["the learned potential PET-MAD, with D3's dispersion, relaxed 32 placings of 2 pairs of endings, and has a work of separation of 0.30 J/m² for this one", "Bi₂Te₂Se ends, before relaxing and in one cell of its face, in Te, Bi at 1.8 Å", "Ga₂AsP ends, before relaxing and in one cell of its face, in GaP, GaAs at 2.0 Å", "Ga₂AsP's indices are on its ordered cell's axes, and its (100) is the (110) face of its parent zincblende"], "other_endings": null, "bonding": "shortest distance across 3.25 Å (Ga–Te, the film's atom first); contacts within 1.17 times their covalent radii and 0.7 Å of both atoms' shortest: none", "structure": {"cell_A": [[0.0, 7.459, 0.0], [-10.766, -3.729, 0.0], [0.0, 0.0, 67.2]], "symbols": "Te Bi Se Bi Te Te Bi Se Bi Te Te Bi Se Bi Te Te Bi Se Bi Te Te Bi Se Bi Te Te Bi Se Bi Te Te Bi Se Bi Te Te Bi Se Bi Te Te Bi Se Bi Te Te Bi Se Bi Te Te Bi Se Bi Te Te Bi Se Bi Te Te Bi Se Bi Te Te Bi Se Bi Te Te Bi Se Bi Te Ga As Ga P Ga As Ga P Ga As Ga P Ga As Ga P Ga As Ga P Ga As Ga P Ga As Ga P Ga As Ga P Ga As Ga P Ga As Ga P Ga As Ga P Ga As Ga P Ga As Ga P Ga As Ga P Ga As Ga P Ga As Ga P Ga As Ga P Ga As Ga P Ga As Ga P Ga As Ga P Ga As Ga P Ga As Ga P Ga As Ga P Ga As Ga P", "substrate_atoms": 75, "positions_from_the_learned_potential_A": [[-8.6, 0.0, 7.08], [-6.45, 1.25, 8.84], [-8.61, 2.49, 10.69], [-4.31, 0.0, 12.53], [-6.46, 1.24, 14.29], [-8.61, 2.49, 17.39], [-4.31, 0.0, 19.15], [-6.46, 1.24, 21.0], [-8.61, 2.49, 22.84], [-6.46, 3.73, 24.6], [-6.46, 1.24, 27.71], [-8.61, 2.49, 29.46], [-8.57, 0.01, 31.35], [-6.46, 1.21, 33.21], [-8.73, 2.47, 34.92], [-4.3, 0.0, 7.08], [-2.15, 1.25, 8.84], [-4.3, 2.49, 10.69], [-0.0, 0.0, 12.53], [-2.15, 1.24, 14.29], [-4.31, 2.49, 17.39], [-0.0, 0.0, 19.15], [-2.15, 1.24, 21.0], [-4.31, 2.49, 22.84], [-2.15, 3.73, 24.6], [-2.15, 1.24, 27.71], [-4.31, 2.49, 29.46], [-4.33, 0.01, 31.37], [-2.16, 1.25, 33.19], [-4.28, 2.49, 35.02], [-6.45, 3.73, 7.08], [-4.3, 4.98, 8.84], [-6.45, -1.24, 10.69], [-2.15, 3.73, 12.53], [-4.31, 4.97, 14.29], [-6.46, -1.24, 17.39], [-2.15, 3.73, 19.15], [-4.31, 4.97, 21.0], [-6.46, -1.24, 22.84], [-4.31, -0.0, 24.6], [-4.31, 4.97, 27.71], [-6.46, -1.24, 29.46], [-6.48, 3.71, 31.25], [-4.33, 4.93, 33.08], [-6.4, -1.27, 34.85], [-10.76, -3.72, 7.08], [-8.61, -2.48, 8.84], [-10.76, -1.24, 10.69], [-6.46, 3.73, 12.53], [-8.61, -2.49, 14.29], [-10.77, -1.24, 17.39], [-6.46, 3.73, 19.15], [-8.61, -2.49, 21.0], [-0.0, 2.49, 22.84], [-8.61, -0.0, 24.6], [-8.61, -2.49, 27.71], [-0.0, 2.49, 29.46], [-0.02, 0.01, 31.32], [-8.63, -2.48, 33.14], [-10.71, -1.24, 34.95], [-2.14, 3.73, 7.08], [-10.76, 1.25, 8.84], [-2.15, 6.22, 10.69], [-8.61, 0.0, 12.53], [-0.0, 4.97, 14.29], [-2.15, 6.22, 17.39], [-8.61, 0.0, 19.15], [-0.0, 4.97, 21.0], [-2.15, 6.22, 22.84], [-0.0, 7.46, 24.6], [-10.77, 1.24, 27.71], [-2.15, 6.22, 29.46], [-2.14, 3.73, 31.25], [-0.03, 4.91, 33.12], [-2.22, 6.2, 34.79], [-5.59, 4.26, 59.33], [-9.76, 2.4, 60.12], [-8.63, 2.39, 57.92], [-7.26, 4.26, 57.73], [-6.0, 4.26, 55.75], [-9.92, 2.4, 55.83], [-8.62, 2.39, 53.79], [-7.27, 4.26, 53.79], [-6.02, 4.28, 51.79], [-9.96, 2.42, 51.79], [-8.62, 2.39, 49.79], [-7.27, 4.26, 49.79], [-6.02, 4.28, 47.79], [-9.96, 2.42, 47.79], [-8.62, 2.39, 45.79], [-7.27, 4.26, 45.79], [-6.02, 4.28, 43.79], [-9.96, 2.42, 43.79], [-8.64, 2.41, 41.77], [-7.27, 4.27, 41.8], [-6.05, 4.27, 39.77], [-9.97, 2.42, 39.75], [-8.34, 2.42, 37.97], [-7.06, 4.29, 37.65], [-0.21, 4.26, 59.33], [-4.38, 2.4, 60.12], [-3.25, 2.39, 57.92], [-1.88, 4.26, 57.73], [-0.62, 4.26, 55.75], [-4.54, 2.4, 55.83], [-3.24, 2.39, 53.79], [-1.88, 4.26, 53.79], [-0.64, 4.28, 51.79], [-4.58, 2.42, 51.79], [-3.24, 2.39, 49.79], [-1.88, 4.26, 49.79], [-0.64, 4.28, 47.79], [-4.58, 2.42, 47.79], [-3.24, 2.39, 45.79], [-1.88, 4.26, 45.79], [-0.64, 4.28, 43.79], [-4.58, 2.42, 43.79], [-3.24, 2.42, 41.78], [-1.87, 4.28, 41.79], [-0.67, 4.28, 39.76], [-4.58, 2.42, 39.76], [-3.0, 2.42, 37.96], [-1.7, 4.28, 37.64], [-5.59, 0.53, 59.33], [-9.76, -1.33, 60.12], [-8.63, -1.34, 57.92], [-7.26, 0.53, 57.73], [-6.0, 0.53, 55.75], [-9.92, -1.33, 55.83], [-8.62, -1.34, 53.79], [-7.27, 0.53, 53.79], [-6.02, 0.55, 51.79], [-9.96, -1.31, 51.79], [-8.62, -1.34, 49.79], [-7.27, 0.53, 49.79], [-6.02, 0.55, 47.79], [-9.96, -1.31, 47.79], [-8.62, -1.34, 45.79], [-7.27, 0.53, 45.79], [-6.02, 0.55, 43.79], [-9.96, -1.31, 43.79], [-8.61, -1.31, 41.8], [-7.26, 0.56, 41.8], [-6.05, 0.56, 39.77], [-9.97, -1.31, 39.81], [-8.28, -1.32, 38.15], [-7.07, 0.54, 37.65], [-0.21, 0.53, 59.33], [-4.38, -1.33, 60.12], [-3.25, 6.12, 57.92], [-1.88, 0.53, 57.73], [-0.62, 0.53, 55.75], [-4.54, -1.33, 55.83], [-3.24, 6.12, 53.79], [-1.88, 0.53, 53.79], [-0.64, 0.55, 51.79], [-4.58, -1.31, 51.79], [-3.24, 6.12, 49.79], [-1.88, 0.53, 49.79], [-0.64, 0.55, 47.79], [-4.58, -1.31, 47.79], [-3.24, 6.12, 45.79], [-1.88, 0.53, 45.79], [-0.64, 0.55, 43.79], [-4.58, -1.31, 43.79], [-3.23, 6.14, 41.8], [-1.88, 0.55, 41.8], [-0.67, 0.56, 39.76], [-4.59, -1.31, 39.82], [-2.89, 6.15, 38.17], [-1.69, 0.55, 37.65]], "relaxed_positions_A": [[-8.6, 0.0, 7.08], [-6.45, 1.25, 8.84], [-8.61, 2.49, 10.69], [-4.31, 0.0, 12.53], [-6.46, 1.24, 14.29], [-8.61, 2.49, 17.39], [-4.31, 0.0, 19.15], [-6.46, 1.24, 21.0], [-8.61, 2.49, 22.84], [-6.46, 3.73, 24.6], [-6.46, 1.24, 27.71], [-8.61, 2.49, 29.46], [-8.58, 0.0, 31.32], [-6.46, 1.21, 33.19], [-8.7, 2.47, 34.89], [-4.3, 0.0, 7.08], [-2.15, 1.25, 8.84], [-4.3, 2.49, 10.69], [0.0, 0.0, 12.53], [-2.15, 1.24, 14.29], [-4.31, 2.49, 17.39], [0.0, 0.0, 19.15], [-2.15, 1.24, 21.0], [-4.31, 2.49, 22.84], [-2.15, 3.73, 24.6], [-2.15, 1.24, 27.71], [-4.31, 2.49, 29.46], [-4.32, 0.01, 31.34], [-2.16, 1.25, 33.18], [-4.3, 2.48, 34.98], [-6.45, 3.73, 7.08], [-4.3, 4.98, 8.84], [-6.45, -1.24, 10.69], [-2.15, 3.73, 12.53], [-4.31, 4.97, 14.29], [-6.46, -1.24, 17.39], [-2.15, 3.73, 19.15], [-4.31, 4.97, 21.0], [-6.46, -1.24, 22.84], [-4.31, 0.0, 24.6], [-4.31, 4.97, 27.71], [-6.46, -1.24, 29.46], [-6.48, 3.71, 31.26], [-4.33, 4.93, 33.07], [-6.42, -1.29, 34.84], [-10.76, -3.72, 7.08], [-8.61, -2.48, 8.84], [-10.76, -1.24, 10.69], [-6.46, 3.73, 12.53], [-8.61, -2.49, 14.29], [-10.77, -1.24, 17.39], [-6.46, 3.73, 19.15], [-8.61, -2.49, 21.0], [0.0, 2.49, 22.84], [-8.61, 0.0, 24.6], [-8.61, -2.49, 27.71], [0.0, 2.49, 29.46], [-0.01, 0.0, 31.3], [-8.63, -2.5, 33.13], [-10.72, -1.25, 34.93], [-2.14, 3.73, 7.08], [-10.76, 1.25, 8.84], [-2.15, 6.22, 10.69], [-8.61, 0.0, 12.53], [0.0, 4.97, 14.29], [-2.15, 6.22, 17.39], [-8.61, 0.0, 19.15], [0.0, 4.97, 21.0], [-2.15, 6.22, 22.84], [0.0, 7.46, 24.6], [-10.77, 1.24, 27.71], [-2.15, 6.22, 29.46], [-2.14, 3.71, 31.26], [-0.02, 4.92, 33.11], [-2.2, 6.18, 34.79], [-5.6, 4.27, 59.39], [-9.77, 2.4, 60.17], [-8.63, 2.4, 57.98], [-7.27, 4.26, 57.79], [-6.01, 4.27, 55.81], [-9.93, 2.4, 55.88], [-8.63, 2.4, 53.85], [-7.27, 4.27, 53.85], [-6.03, 4.29, 51.85], [-9.96, 2.42, 51.85], [-8.63, 2.4, 49.85], [-7.27, 4.27, 49.85], [-6.03, 4.29, 47.85], [-9.96, 2.42, 47.85], [-8.63, 2.4, 45.85], [-7.27, 4.27, 45.84], [-6.03, 4.29, 43.84], [-9.96, 2.42, 43.84], [-8.64, 2.42, 41.84], [-7.26, 4.27, 41.83], [-6.06, 4.28, 39.8], [-9.98, 2.42, 39.82], [-8.3, 2.42, 38.12], [-7.06, 4.28, 37.66], [-0.22, 4.27, 59.39], [-4.38, 2.4, 60.17], [-3.25, 2.4, 57.98], [-1.88, 4.26, 57.79], [-0.62, 4.27, 55.81], [-4.54, 2.4, 55.88], [-3.25, 2.4, 53.85], [-1.89, 4.27, 53.85], [-0.65, 4.29, 51.85], [-4.58, 2.42, 51.85], [-3.25, 2.4, 49.85], [-1.89, 4.27, 49.85], [-0.65, 4.29, 47.85], [-4.58, 2.42, 47.85], [-3.25, 2.4, 45.85], [-1.89, 4.27, 45.84], [-0.65, 4.29, 43.84], [-4.58, 2.42, 43.84], [-3.25, 2.42, 41.84], [-1.88, 4.28, 41.83], [-0.68, 4.28, 39.79], [-4.58, 2.42, 39.82], [-2.94, 2.42, 38.08], [-1.69, 4.28, 37.66], [-5.6, 0.54, 59.39], [-9.77, -1.33, 60.17], [-8.63, -1.33, 57.98], [-7.27, 0.53, 57.79], [-6.01, 0.54, 55.81], [-9.93, -1.33, 55.88], [-8.63, -1.33, 53.85], [-7.27, 0.54, 53.85], [-6.03, 0.56, 51.85], [-9.96, -1.31, 51.85], [-8.63, -1.33, 49.85], [-7.27, 0.54, 49.85], [-6.03, 0.56, 47.85], [-9.96, -1.31, 47.85], [-8.63, -1.33, 45.85], [-7.27, 0.54, 45.84], [-6.03, 0.56, 43.84], [-9.96, -1.31, 43.84], [-8.62, -1.31, 41.86], [-7.26, 0.56, 41.84], [-6.06, 0.56, 39.81], [-9.97, -1.31, 39.85], [-8.28, -1.31, 38.18], [-7.07, 0.55, 37.68], [-0.22, 0.54, 59.39], [-4.38, -1.33, 60.17], [-3.25, 6.13, 57.98], [-1.88, 0.53, 57.79], [-0.62, 0.54, 55.81], [-4.54, -1.33, 55.88], [-3.25, 6.13, 53.85], [-1.89, 0.54, 53.85], [-0.65, 0.56, 51.85], [-4.58, -1.31, 51.85], [-3.25, 6.13, 49.85], [-1.89, 0.54, 49.85], [-0.65, 0.56, 47.85], [-4.58, -1.31, 47.85], [-3.25, 6.13, 45.85], [-1.89, 0.54, 45.84], [-0.65, 0.56, 43.84], [-4.58, -1.31, 43.84], [-3.24, 6.14, 41.86], [-1.88, 0.55, 41.84], [-0.68, 0.56, 39.8], [-4.59, -1.31, 39.85], [-2.89, 6.15, 38.2], [-1.68, 0.55, 37.67]], "largest_force_eV_per_A": 0.052}, "notes_on_the_results": {"warnings": ["Spin–orbit coupling may close or invert Bi₂Te₂Se's gap, so its edges may be out by a few tenths of an eV.", "The comparison with measurements had no search of the whole zone, and took every spin–orbit shift from r²SCAN, so it doesn't test how the edges of Bi₂Te₂Se are found here."], "why_null": "Values of valence_offset_eV, conduction_offset_eV, interface_dipole_eV, alignment and other_endings that aren't known to be sound are left out."}, "run_times": ["structure search with the learned potential PET-MAD and D3 (171 atoms): 199 s on 16 vCPUs (AMD EPYC).", "r²SCAN+rVV10 potentials and edges of a bulk crystal in our DFT code, 2 runs (4 to 5 atoms): 7 to 8 s each on 16 vCPUs (AMD EPYC, Intel Xeon).", "HSE06 band edges of a bulk crystal in our DFT code, 2 runs (4 to 5 atoms): 6 to 10 s each on 16 vCPUs (AMD EPYC).", "r²SCAN+rVV10 relaxation of a slab in our DFT code, 5 runs (75 to 171 atoms): 49 to 565 s each on 16 vCPUs (AMD EPYC, Intel Xeon).", "r²SCAN+rVV10 single point of a slab in our DFT code, 5 runs (75 to 171 atoms): 70 to 726 s each on 16 vCPUs (AMD EPYC, Intel Xeon).", "HSE06 band edges of Bi₂Te₂Se, at listed points and over the zone, in our DFT code (5 atoms): 17 s on 16 vCPUs (Intel Xeon).", "HSE06 band edges of Bi₂Te₂Se over the zone, without and with spin–orbit coupling, each started from r²SCAN, in our DFT code (5 atoms): 172 s on 16 vCPUs (Intel Xeon).", "HSE06 band edges of Ga₂AsP, at listed points and over the zone, in our DFT code (4 atoms): 11 s on 16 vCPUs (Intel Xeon)."]}